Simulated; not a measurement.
{"material": "amorphous Y₄₃Si₃₇Mg₂₀ oxide", "family": "silicate, aluminate and oxynitride glasses", "design": {"Al": 0, "Mg": 20, "Sr": 0, "La": 0, "Y": 43, "Sc": 0, "Ta": 0, "Ti": 0, "nitrogen": 0}, "nominal_atomic_percent": {"Y": 16.63, "Si": 14.31, "Mg": 7.74, "O": 61.31}, "method": "One small cell of this glass, which a learned potential quenched from the melt. r²SCAN in the DFT code relaxed the atoms without spin, in a cell whose volume the potential had set, and HSE06 was run on the result. A gap lies between a cell's highest filled and lowest empty levels at Γ, so tail and defect states count. The formation energy is from the elements' crystals and O₂ and N₂ molecules, with no correction. The quench is many orders of magnitude faster than any real melt's, and the glass has no hydrogen or pores, so a deposited film may be denser or lighter. This composition may crystallise or unmix when it is really melted.", "check_against_measurements": "None of these values has been checked against measurements.", "atoms_in_the_cell": {"Mg": 7, "O": 50, "Si": 11, "Y": 14}, "shows_crystalline_order": false, "formation_energy_ev_per_atom": -3.308, "r2scan_gap_ev": 4.425, "hse06_gap_ev": 5.454, "relaxation": {"converged": true, "steps": 7, "energy_change_ev": -0.106, "largest_force_left_ev_per_angstrom": 0.053}, "structure_from_the_learned_potential": {"cubic_cell_side_angstrom": 10.208, "positions_angstrom": {"Mg": [[3.847, 2.552, 3.554], [1.297, 9.343, 5.709], [8.603, 2.733, 2.528], [1.479, 5.372, 8.525], [0.07, 8.342, 2.414], [3.141, 7.995, 3.252], [8.453, 3.614, 9.879]], "O": [[0.812, 7.475, 0.739], [6.94, 0.392, 7.497], [4.971, 3.078, 10.191], [6.272, 5.472, 5.871], [3.593, 6.542, 6.009], [10.08, 9.271, 8.306], [4.053, 1.729, 7.698], [9.787, 2.595, 6.406], [6.593, 2.512, 6.026], [9.707, 6.353, 2.612], [2.343, 4.742, 0.141], [7.521, 4.384, 8.322], [9.774, 4.992, 0.323], [9.576, 9.915, 5.612], [1.473, 9.026, 3.737], [3.627, 0.38, 10.024], [3.14, 6.102, 2.541], [2.793, 7.284, 8.603], [1.899, 3.077, 3.428], [2.617, 3.937, 7.698], [3.335, 8.669, 1.381], [3.457, 0.936, 2.463], [10.091, 6.739, 8.768], [1.151, 1.339, 9.315], [0.233, 5.099, 6.821], [7.076, 6.281, 3.319], [0.153, 2.523, 1.436], [5.255, 8.111, 7.382], [8.258, 7.286, 0.367], [9.159, 1.16, 3.475], [8.846, 1.613, 9.698], [2.279, 1.237, 5.468], [1.246, 5.558, 4.525], [8.711, 4.148, 3.826], [5.71, 10.048, 1.301], [8.921, 6.317, 5.106], [5.617, 7.905, 10.05], [5.119, 7.825, 3.756], [8.063, 7.661, 7.37], [0.482, 7.62, 6.4], [2.645, 9.682, 7.253], [5.796, 5.483, 0.766], [3.932, 3.693, 5.163], [8.466, 8.829, 3.278], [0.395, 10.167, 1.117], [7.103, 0.036, 4.918], [4.749, 5.774, 8.351], [4.801, 0.433, 5.727], [5.078, 3.732, 2.626], [7.324, 3.35, 1.24]], "Si": [[5.782, 3.872, 1.15], [0.028, 1.351, 0.304], [3.403, 0.739, 6.569], [8.562, 5.741, 3.559], [0.294, 6.173, 5.63], [4.013, 7.008, 7.48], [6.326, 0.925, 6.067], [9.731, 6.607, 0.207], [8.632, 10.096, 4.298], [4.095, 10.144, 1.355], [9.619, 7.867, 7.685]], "Y": [[6.591, 7.624, 5.497], [5.494, 9.773, 8.985], [8.217, 4.14, 6.238], [4.696, 5.495, 4.062], [9.211, 0.959, 7.56], [3.786, 6.433, 0.405], [6.82, 6.392, 8.957], [2.966, 2.707, 9.49], [6.633, 8.019, 1.907], [1.644, 3.514, 5.719], [4.911, 3.92, 7.059], [1.272, 4.835, 2.19], [1.786, 9.215, 9.541], [1.238, 1.031, 3.094]]}}, "structure_relaxed_by_dft": {"cubic_cell_side_angstrom": 10.208, "positions_angstrom": {"Mg": [[3.829, 2.545, 3.576], [1.292, 9.294, 5.702], [8.582, 2.723, 2.544], [1.442, 5.332, 8.56], [0.095, 8.334, 2.411], [3.16, 7.984, 3.277], [8.45, 3.599, 9.873]], "O": [[0.824, 7.446, 0.742], [6.927, 0.44, 7.495], [4.993, 3.075, 10.147], [6.263, 5.495, 5.867], [3.625, 6.627, 6.0], [10.103, 9.244, 8.333], [4.038, 1.751, 7.647], [9.777, 2.565, 6.437], [6.557, 2.527, 5.987], [9.697, 6.342, 2.556], [2.352, 4.721, 0.144], [7.549, 4.389, 8.316], [9.793, 4.958, 0.313], [9.588, 9.908, 5.624], [1.488, 9.013, 3.74], [3.647, 0.352, 9.992], [3.154, 6.104, 2.538], [2.81, 7.334, 8.62], [1.885, 3.108, 3.431], [2.6, 3.953, 7.694], [3.326, 8.685, 1.405], [3.408, 0.977, 2.398], [10.075, 6.696, 8.785], [1.143, 1.341, 9.338], [0.187, 5.068, 6.803], [7.072, 6.247, 3.281], [0.149, 2.493, 1.464], [5.258, 8.151, 7.425], [8.262, 7.27, 0.388], [9.159, 1.172, 3.517], [8.842, 1.593, 9.721], [2.32, 1.275, 5.399], [1.239, 5.592, 4.533], [8.733, 4.158, 3.819], [5.689, 10.071, 1.319], [8.906, 6.339, 5.078], [5.629, 7.915, 10.093], [5.147, 7.82, 3.739], [8.063, 7.666, 7.392], [0.474, 7.594, 6.429], [2.624, 9.709, 7.201], [5.772, 5.46, 0.769], [3.922, 3.75, 5.146], [8.492, 8.836, 3.289], [0.397, 10.151, 1.139], [7.111, 0.038, 4.925], [4.735, 5.789, 8.339], [4.801, 0.413, 5.699], [5.07, 3.681, 2.597], [7.329, 3.351, 1.234]], "Si": [[5.783, 3.843, 1.131], [0.023, 1.334, 0.325], [3.401, 0.754, 6.526], [8.568, 5.74, 3.535], [0.264, 6.172, 5.631], [4.015, 7.039, 7.488], [6.314, 0.938, 6.053], [9.726, 6.576, 0.245], [8.635, 10.094, 4.32], [4.074, 10.152, 1.346], [9.623, 7.839, 7.719]], "Y": [[6.555, 7.624, 5.522], [5.535, 9.798, 9.04], [8.228, 4.122, 6.235], [4.782, 5.467, 3.992], [9.208, 0.931, 7.576], [3.79, 6.435, 0.399], [6.804, 6.391, 8.963], [2.984, 2.688, 9.478], [6.643, 8.045, 1.933], [1.643, 3.544, 5.712], [4.892, 3.944, 7.039], [1.292, 4.839, 2.187], [1.796, 9.21, 9.568], [1.227, 1.051, 3.117]]}}, "run_times": ["a learned potential's quench at 7 K/ps in LAMMPS, 4 melts to a run, 4 runs (398 atoms): 2,809 to 4,718 s each on 4 vCPUs (AMD EPYC, Intel Xeon).", "a learned potential's quench of 6 small cells in LAMMPS (83 atoms): 257 s on 4 vCPUs (AMD EPYC).", "r²SCAN relaxation, 6 runs (78 to 83 atoms): 19 to 71 s each on 16 vCPUs (AMD EPYC).", "r²SCAN single point, 6 runs (78 to 83 atoms): 5 to 14 s each on 16 vCPUs (AMD EPYC, Intel Xeon).", "HSE06 single point, 6 runs (78 to 83 atoms): 12 to 22 s each on 16 vCPUs (AMD EPYC, Intel Xeon)."]}